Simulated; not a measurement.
{"material": "P6₃/mmc LiO(10-10) on Cmcm SnSe(010)", "family": "junctions of semiconductors and insulators", "design": {"substrate": "SnSe Cmcm", "film": "LiO", "fit": 1}, "method": "One abrupt interface between two stoichiometric slabs in vacuum, at 0 K, with the film strained to the substrate. Indices are on the axes of each space group's standard setting. Each crystal was relaxed beforehand in r²SCAN+rVV10 in VASP. The learned potential PET-MAD ranked its faces and endings, and with D3 chose the arrangement, and but for magnetic metals and some other magnets set the film's thinning and inner displacements and each slab's far face, which DFT holds as they are. r²SCAN+rVV10 in our DFT code (PAW, 480 eV, dipole correction) relaxed up to 6 Å on each side of the interface, and the same atoms of each slab alone, for up to three pairs of endings. The values are those of the pair with the highest work of separation less the cost of its two cuts, which is the potential's less what the bare slabs gain in DFT. Band edges are those of the unstrained bulk crystals in HSE06, plus any spin–orbit shift from r²SCAN in VASP, lined up by the atoms' potentials in each slab's middle, and followed to the interface along any field there.", "check_against_measurements": {"summary": "The valence offsets were compared with published measurements on 103 pairs, whatever face was measured, and the conduction offsets on 40, many of them derived from measured gaps. They were 0.91 and 0.93 eV off (root mean square). Half of the valence offsets were within 0.38 eV, but 19 missed by over 1 eV, and the worst by 3.9 eV. Sorted afterwards, those with a face that is said to be made neutral by a partly filled plane, or with a warning of a field, did no better than predicting no change, and those with a gap of over 6 eV were about 1.2 eV off. The work and the dipole are unchecked. About a fifth of the library was added after this comparison: most of its magnets, ordered alloys and semimetals, every crystal of over 24 atoms, and those with Pr, Nd or a noble gas.", "properties": {"valence offset": {"bar": "missed, with a mean error in a change of 0.92 eV, against a bar of 0.35 and 1.76 for predicting no change", "least_change_taken_as_resolved": "0.95 eV"}, "conduction offset": {"bar": "missed, with a mean error in a change of 0.70 eV, against a bar of 0.35 and 1.42 for predicting no change", "least_change_taken_as_resolved": "0.95 eV"}}}, "known_limit": "Our DFT code often warns that a k-mesh, which is shifted off Γ, lacks the crystal's symmetry. For 107 bulk crystals with that warning, the HSE06 gaps were within 0.1 eV of VASP's. Its effect on the slabs is untested.", "warnings": ["Nothing tests how far the two crystals would react in time, or whether this interface could be grown. Other faces, endings or oxygen contents can give very different values."], "substrate": {"formula": "SnSe", "space_group": "Cmcm", "lattice_lengths_A": [4.255, 11.738, 4.228], "face": "(010)", "cells_in_the_ending": 1, "outer_planes_before_relaxing": "SnSe, SnSe at 2.8 Å", "on_the_relaxed_bare_face": "each element's outermost atom lies at a depth of 0.0 Å for Sn and 0.3 Å for Se", "hse06_gap_eV": 0.49, "r2scan_rvv10_gap_without_spin_orbit_coupling_eV": 0.32, "spin_orbit_coupling_included": true, "bare_ionisation_energy_eV": 4.44, "bare_electron_affinity_eV": 3.95}, "film": {"formula": "LiO", "space_group": "P6_3/mmc", "lattice_lengths_A": [3.1, 3.1, 7.562], "face": "(10-10)", "cells_in_the_ending": 1, "outer_planes_before_relaxing": "Li, O₂ at 0.9 Å, Li₂ at 1.8 Å, LiO₂ at 2.7 Å", "on_the_relaxed_bare_face": "each element's outermost atom lies at a depth of 0.0 Å for Li and 0.8 Å for O", "note": "The lattice lengths are the unstrained crystal's, and the bare levels the strained film's.", "hse06_gap_eV": 4.36, "r2scan_rvv10_gap_without_spin_orbit_coupling_eV": 2.72, "spin_orbit_coupling_included": false, "bare_ionisation_energy_eV": 4.45, "bare_electron_affinity_eV": 0.09}, "fit": "4 cells of LiO(10-10) on 5 of SnSe(010), with [1-210] along [101], in 90.0 Å² and 272 atoms; the film is strained by −0.8% and −3.3% in the plane and +1.1% along its normal", "values": {"valence_offset_eV": -0.53, "conduction_offset_eV": 3.35, "work_of_separation_J_per_m2": 0.28, "shortest_distance_across_A": 2.64, "interface_dipole_eV": -0.51, "alignment": "straddling (type I), with the lower conduction edge in SnSe and the higher valence edge in SnSe"}, "standard_errors": {}, "definitions": {"valence_offset_eV": "The film's valence edge less the substrate's.", "conduction_offset_eV": "The film's conduction edge less the substrate's.", "work_of_separation_J_per_m2": "The energy to part the interface into two relaxed slabs, with the film still strained.", "shortest_distance_across_A": "The shortest distance between an atom of the substrate and one of the film.", "interface_dipole_eV": "How far joining raises the film's levels against the substrate's, from where a common vacuum level puts them."}, "search": ["the learned potential PET-MAD, with D3's dispersion, relaxed 32 placings, and has a work of separation of 0.40 J/m² for this one", "SnSe ends, before relaxing and in one cell of its face, in SnSe, SnSe at 2.8 Å", "LiO ends, before relaxing and in one cell of its face, in Li, O₂ at 0.9 Å, Li₂ at 1.8 Å, LiO₂ at 2.7 Å"], "other_endings": [], "bonding": "shortest distance across 2.64 Å (Li–Se, the film's atom first); contacts within 1.17 times their covalent radii and 0.7 Å of both atoms' shortest: Li–Se 2.2 per nm² at 2.64–2.89 Å, Li–Sn 3.3 per nm² at 2.71–2.99 Å", "structure": {"cell_A": [[4.228, 4.255, 0.0], [-12.685, 8.51, 0.0], [0.0, 0.0, 53.76]], "symbols": "Sn Se Se Sn Sn Se Se Sn Sn Se Se Sn Sn Se Se Sn Sn Se Se Sn Sn Se Se Sn Sn Se Se Sn Sn Se Se Sn Sn Se Se Sn Sn Se Se Sn Sn Se Se Sn Sn Se Se Sn Sn Se Se Sn Sn Se Se Sn Sn Se Se Sn Sn Se Se Sn Sn Se Se Sn Sn Se Se Sn Sn Se Se Sn Sn Se Se Sn Li O O Li Li Li O O Li O O Li Li Li O O Li O O Li Li Li O O Li O O Li Li Li O O Li O O Li Li Li O O Li O O Li Li O O Li Li O O Li Li Li O O Li O O Li Li Li O O Li O O Li Li Li O O Li O O Li Li Li O O Li O O Li Li Li O O Li O O Li Li O O Li Li O O Li Li Li O O Li O O Li Li Li O O Li O O Li Li Li O O Li O O Li Li Li O O Li O O Li Li Li O O Li O O Li Li O O Li Li O O Li Li Li O O Li O O Li Li Li O O Li O O Li Li Li O O Li O O Li Li Li O O Li O O Li Li Li O O Li O O Li Li O O Li", "substrate_atoms": 80, "positions_from_the_learned_potential_A": [[-7.54, 8.34, 6.98], [-5.26, 10.57, 7.23], [-7.38, 8.43, 9.68], [-5.44, 10.45, 9.93], [-7.4, 10.64, 12.92], [-5.29, 8.51, 13.17], [-7.4, 10.64, 15.63], [-5.29, 8.51, 15.87], [-7.4, 8.51, 18.79], [-5.29, 10.64, 19.03], [-7.4, 8.51, 21.49], [-5.29, 10.64, 21.74], [-7.34, 10.32, 24.71], [-9.46, 8.44, 24.91], [-7.38, 10.63, 27.45], [-5.24, 8.1, 27.67], [-3.31, 4.09, 6.98], [-1.04, 6.31, 7.23], [-3.16, 4.18, 9.68], [-1.21, 6.19, 9.93], [-3.17, 6.38, 12.92], [-1.06, 4.26, 13.17], [-3.17, 6.38, 15.63], [-1.06, 4.26, 15.87], [-3.17, 4.26, 18.79], [-1.06, 6.38, 19.03], [-3.17, 4.26, 21.49], [-1.06, 6.38, 21.74], [-3.06, 6.2, 24.74], [-5.41, 4.02, 25.06], [-3.28, 6.12, 27.48], [-1.04, 3.92, 27.42], [-3.31, 8.34, 6.98], [-5.26, 6.31, 7.23], [-3.16, 8.43, 9.68], [-5.44, 6.19, 9.93], [-7.4, 6.38, 12.92], [-5.29, 4.26, 13.17], [-7.4, 6.38, 15.63], [-5.29, 4.26, 15.87], [-3.17, 8.51, 18.79], [-5.29, 6.38, 19.03], [-3.17, 8.51, 21.49], [-5.29, 6.38, 21.74], [-7.37, 6.02, 24.75], [-5.26, 8.43, 24.99], [-7.36, 6.31, 27.49], [-5.22, 4.08, 27.76], [-11.76, 8.34, 6.98], [-9.49, 10.57, 7.23], [-11.61, 8.43, 9.68], [-9.67, 10.45, 9.93], [1.06, 2.13, 12.92], [-9.51, 8.51, 13.17], [1.06, 2.13, 15.63], [-9.51, 8.51, 15.87], [-11.63, 8.51, 18.79], [-9.51, 10.64, 19.03], [-11.63, 8.51, 21.49], [-9.51, 10.64, 21.74], [1.13, 1.8, 24.68], [3.21, 4.18, 25.02], [1.1, 2.06, 27.42], [-9.64, 8.34, 27.57], [0.92, 4.09, 6.98], [-1.04, 2.06, 7.23], [1.07, 4.18, 9.68], [-1.21, 1.94, 9.93], [-3.17, 2.13, 12.92], [3.17, 4.26, 13.17], [-3.17, 2.13, 15.63], [3.17, 4.26, 15.87], [1.06, 4.26, 18.79], [-1.06, 2.13, 19.03], [1.06, 4.26, 21.49], [-1.06, 2.13, 21.74], [1.15, 6.06, 24.58], [-0.98, 4.21, 24.81], [-3.1, 2.1, 27.33], [3.18, 4.03, 27.74], [-2.51, 8.15, 46.78], [-6.23, 5.5, 46.01], [-5.13, 4.41, 46.01], [-10.68, 7.85, 45.05], [-3.86, 9.51, 45.05], [-3.57, 7.09, 44.23], [-5.67, 9.21, 44.3], [-6.75, 10.28, 44.3], [-9.38, 6.55, 43.38], [-3.05, 8.69, 43.32], [-1.97, 7.61, 43.32], [-7.53, 11.05, 42.44], [-4.9, 8.44, 42.45], [-2.51, 8.15, 41.55], [-8.83, 6.03, 41.57], [-9.94, 7.07, 41.57], [-8.33, 7.61, 40.64], [-6.24, 5.47, 40.63], [-5.13, 4.44, 40.63], [-10.71, 7.88, 39.74], [-3.84, 9.48, 39.74], [-3.57, 7.08, 38.84], [-5.66, 9.22, 38.85], [-6.77, 10.26, 38.85], [-9.38, 6.55, 37.93], [-3.07, 8.67, 37.91], [-1.96, 7.63, 37.91], [-7.53, 11.07, 37.02], [-4.89, 8.41, 37.03], [-2.51, 8.15, 36.12], [-8.83, 6.03, 36.14], [-9.94, 7.07, 36.14], [-8.33, 7.62, 35.23], [-6.22, 5.49, 35.21], [-5.14, 4.42, 35.2], [-10.72, 7.9, 34.31], [-3.82, 9.46, 34.32], [-3.58, 7.09, 33.38], [-5.67, 9.21, 33.47], [-6.75, 10.28, 33.46], [-9.38, 6.55, 32.54], [-3.05, 8.68, 32.47], [-1.98, 7.61, 32.47], [-9.66, 8.95, 31.68], [-6.97, 6.25, 31.71], [-8.85, 5.99, 30.8], [-9.92, 7.09, 30.76], [-8.25, 7.54, 29.94], [2.78, 2.83, 46.78], [3.29, 4.44, 46.01], [-8.31, 11.86, 46.01], [-1.16, 6.79, 45.05], [1.42, 4.19, 45.05], [1.72, 1.77, 44.23], [-0.39, 3.89, 44.3], [-1.46, 4.96, 44.3], [0.13, 5.49, 43.38], [2.24, 3.37, 43.32], [-9.37, 10.8, 43.32], [-2.24, 5.73, 42.44], [0.38, 3.12, 42.45], [2.77, 2.83, 41.55], [0.68, 4.97, 41.57], [-0.43, 6.01, 41.57], [-3.04, 2.3, 40.64], [3.28, 4.41, 40.63], [-8.3, 11.88, 40.63], [-1.19, 6.82, 39.74], [1.45, 4.16, 39.74], [1.72, 1.77, 38.84], [-0.37, 3.9, 38.85], [-1.48, 4.94, 38.85], [0.13, 5.49, 37.93], [2.22, 3.35, 37.91], [-9.36, 10.82, 37.91], [-2.25, 5.75, 37.02], [0.39, 3.1, 37.03], [2.77, 2.83, 36.12], [0.68, 4.97, 36.14], [-0.43, 6.01, 36.14], [-3.04, 2.3, 35.23], [3.29, 4.43, 35.2], [-8.32, 11.87, 35.2], [-1.21, 6.84, 34.31], [1.47, 4.14, 34.31], [1.72, 1.76, 33.37], [-0.39, 3.89, 33.46], [-1.46, 4.96, 33.46], [0.13, 5.49, 32.56], [2.25, 3.36, 32.45], [-9.37, 10.8, 32.45], [-4.38, 3.65, 31.7], [2.54, 5.2, 31.69], [0.68, 4.96, 30.8], [-0.4, 6.05, 30.8], [-3.04, 2.28, 29.9], [-4.62, 6.02, 46.78], [-4.11, 7.63, 46.01], [-3.02, 6.54, 46.01], [-8.56, 9.98, 45.05], [-5.98, 7.38, 45.05], [-5.68, 4.96, 44.23], [-7.79, 7.08, 44.3], [-8.86, 8.15, 44.3], [-7.27, 8.68, 43.38], [-5.16, 6.56, 43.32], [-4.09, 5.48, 43.32], [-9.64, 8.92, 42.44], [-7.02, 6.31, 42.45], [-4.63, 6.02, 41.55], [-6.72, 8.16, 41.57], [-7.83, 9.2, 41.57], [-6.21, 9.74, 40.64], [-4.12, 7.6, 40.63], [-3.02, 6.57, 40.63], [-8.59, 10.01, 39.74], [-5.95, 7.35, 39.74], [-5.68, 4.96, 38.84], [-7.77, 7.1, 38.85], [-8.88, 8.13, 38.85], [-7.27, 8.68, 37.93], [-5.18, 6.54, 37.91], [-4.07, 5.5, 37.91], [-9.65, 8.94, 37.02], [-7.01, 6.29, 37.03], [-4.63, 6.02, 36.12], [-6.72, 8.16, 36.14], [-7.83, 9.2, 36.14], [-6.22, 9.74, 35.23], [-4.11, 7.62, 35.21], [-3.03, 6.55, 35.2], [-8.61, 10.03, 34.3], [-5.94, 7.34, 34.32], [-5.68, 4.96, 33.38], [-7.79, 7.08, 33.46], [-8.86, 8.15, 33.46], [-7.27, 8.67, 32.55], [-5.16, 6.55, 32.47], [-4.09, 5.48, 32.47], [-7.56, 11.09, 31.68], [-4.88, 8.4, 31.69], [-6.71, 8.12, 30.79], [-7.8, 9.19, 30.79], [-6.25, 9.77, 29.9], [0.66, 0.7, 46.78], [1.17, 2.31, 46.01], [-10.42, 9.73, 46.01], [-3.28, 4.66, 45.05], [-0.69, 2.07, 45.05], [3.83, 3.9, 44.23], [-2.5, 1.76, 44.3], [-3.58, 2.83, 44.3], [-1.98, 3.36, 43.38], [0.12, 1.24, 43.32], [-11.49, 8.67, 43.32], [-4.36, 3.6, 42.44], [2.5, 5.25, 42.45], [0.66, 0.7, 41.55], [-1.43, 2.84, 41.57], [-2.54, 3.88, 41.57], [-0.93, 4.42, 40.64], [1.16, 2.28, 40.63], [-10.41, 9.76, 40.63], [-3.31, 4.69, 39.74], [-0.66, 2.03, 39.74], [3.83, 3.89, 38.84], [-2.49, 1.78, 38.85], [-3.6, 2.82, 38.85], [-1.98, 3.36, 37.93], [0.1, 1.22, 37.91], [-11.47, 8.69, 37.91], [-4.36, 3.62, 37.02], [2.51, 5.22, 37.03], [0.66, 0.7, 36.12], [-1.43, 2.84, 36.14], [-2.54, 3.88, 36.14], [-0.93, 4.42, 35.22], [1.18, 2.3, 35.2], [-10.43, 9.74, 35.2], [-3.32, 4.71, 34.31], [-0.65, 2.02, 34.31], [3.83, 3.89, 33.37], [-2.5, 1.76, 33.46], [-3.57, 2.83, 33.47], [-1.98, 3.36, 32.54], [0.13, 1.23, 32.45], [-11.49, 8.67, 32.45], [-2.29, 5.8, 31.69], [0.44, 3.06, 31.67], [-1.45, 2.82, 30.76], [-2.54, 3.9, 30.77], [-0.93, 4.47, 30.04]], "relaxed_positions_A": [[-7.54, 8.34, 6.98], [-5.26, 10.57, 7.23], [-7.38, 8.43, 9.68], [-5.44, 10.45, 9.93], [-7.4, 10.64, 12.92], [-5.29, 8.51, 13.17], [-7.4, 10.64, 15.63], [-5.29, 8.51, 15.87], [-7.4, 8.51, 18.79], [-5.29, 10.64, 19.03], [-7.4, 8.51, 21.49], [-5.29, 10.64, 21.74], [-7.39, 10.32, 24.7], [-9.49, 8.42, 24.86], [-7.41, 10.6, 27.41], [-5.25, 8.13, 27.64], [-3.31, 4.09, 6.98], [-1.04, 6.31, 7.23], [-3.16, 4.18, 9.68], [-1.21, 6.19, 9.93], [-3.17, 6.38, 12.92], [-1.06, 4.26, 13.17], [-3.17, 6.38, 15.63], [-1.06, 4.26, 15.87], [-3.17, 4.26, 18.79], [-1.06, 6.38, 19.03], [-3.17, 4.26, 21.49], [-1.06, 6.38, 21.74], [-3.22, 6.09, 24.7], [-5.26, 4.17, 25.03], [-3.14, 6.28, 27.42], [-1.1, 3.9, 27.41], [-3.31, 8.34, 6.98], [-5.26, 6.31, 7.23], [-3.16, 8.43, 9.68], [-5.44, 6.19, 9.93], [-7.4, 6.38, 12.92], [-5.29, 4.26, 13.17], [-7.4, 6.38, 15.63], [-5.29, 4.26, 15.87], [-3.17, 8.51, 18.79], [-5.29, 6.38, 19.03], [-3.17, 8.51, 21.49], [-5.29, 6.38, 21.74], [-7.37, 6.05, 24.74], [-5.25, 8.43, 24.93], [-7.36, 6.3, 27.44], [-5.32, 3.98, 27.77], [-11.76, 8.34, 6.98], [-9.49, 10.57, 7.23], [-11.61, 8.43, 9.68], [-9.67, 10.45, 9.93], [1.06, 2.13, 12.92], [-9.51, 8.51, 13.17], [1.06, 2.13, 15.63], [-9.51, 8.51, 15.87], [-11.63, 8.51, 18.79], [-9.51, 10.64, 19.03], [-11.63, 8.51, 21.49], [-9.51, 10.64, 21.74], [1.07, 1.78, 24.65], [3.18, 4.17, 25.02], [1.07, 2.04, 27.38], [-9.67, 8.3, 27.56], [0.92, 4.09, 6.98], [-1.04, 2.06, 7.23], [1.07, 4.18, 9.68], [-1.21, 1.94, 9.93], [-3.17, 2.13, 12.92], [3.17, 4.26, 13.17], [-3.17, 2.13, 15.63], [3.17, 4.26, 15.87], [1.06, 4.26, 18.79], [-1.06, 2.13, 19.03], [1.06, 4.26, 21.49], [-1.06, 2.13, 21.74], [1.08, 6.03, 24.59], [-1.04, 4.17, 24.78], [-3.16, 2.06, 27.3], [3.12, 3.98, 27.75], [-2.5, 8.15, 46.8], [-6.22, 5.51, 46.04], [-5.13, 4.42, 46.03], [-10.67, 7.85, 45.07], [-3.86, 9.51, 45.07], [-3.56, 7.09, 44.25], [-5.67, 9.21, 44.33], [-6.74, 10.28, 44.33], [-9.38, 6.55, 43.41], [-3.04, 8.69, 43.34], [-1.97, 7.61, 43.35], [-7.52, 11.05, 42.47], [-4.9, 8.44, 42.47], [-2.51, 8.15, 41.58], [-8.82, 6.03, 41.59], [-9.93, 7.07, 41.59], [-8.32, 7.62, 40.67], [-6.23, 5.48, 40.65], [-5.12, 4.44, 40.65], [-10.7, 7.88, 39.76], [-3.83, 9.48, 39.77], [-3.56, 7.09, 38.86], [-5.65, 9.23, 38.88], [-6.76, 10.26, 38.88], [-9.38, 6.55, 37.95], [-3.06, 8.67, 37.94], [-1.95, 7.63, 37.94], [-7.53, 11.07, 37.05], [-4.89, 8.42, 37.05], [-2.51, 8.15, 36.15], [-8.82, 6.03, 36.16], [-9.93, 7.07, 36.16], [-8.32, 7.62, 35.24], [-6.22, 5.5, 35.21], [-5.14, 4.42, 35.21], [-10.71, 7.89, 34.33], [-3.82, 9.47, 34.33], [-3.57, 7.09, 33.4], [-5.67, 9.21, 33.46], [-6.75, 10.28, 33.46], [-9.38, 6.55, 32.54], [-3.04, 8.69, 32.46], [-1.98, 7.62, 32.46], [-9.67, 8.97, 31.7], [-6.96, 6.24, 31.73], [-8.85, 6.0, 30.77], [-9.92, 7.11, 30.73], [-8.25, 7.55, 29.96], [2.78, 2.83, 46.8], [3.29, 4.44, 46.04], [-8.3, 11.86, 46.03], [-1.16, 6.79, 45.07], [1.43, 4.2, 45.07], [1.72, 1.77, 44.25], [-0.38, 3.89, 44.33], [-1.46, 4.96, 44.33], [0.14, 5.49, 43.41], [2.24, 3.37, 43.34], [-9.37, 10.8, 43.35], [-2.24, 5.73, 42.47], [0.39, 3.12, 42.47], [2.78, 2.83, 41.58], [0.69, 4.97, 41.59], [-0.42, 6.01, 41.59], [-3.04, 2.3, 40.67], [3.28, 4.41, 40.65], [-8.3, 11.89, 40.65], [-1.19, 6.82, 39.76], [1.46, 4.16, 39.77], [1.72, 1.77, 38.86], [-0.37, 3.91, 38.88], [-1.48, 4.95, 38.88], [0.14, 5.49, 37.95], [2.22, 3.35, 37.94], [-9.35, 10.82, 37.94], [-2.24, 5.76, 37.05], [0.4, 3.1, 37.05], [2.78, 2.83, 36.15], [0.69, 4.97, 36.16], [-0.42, 6.01, 36.16], [-3.03, 2.3, 35.24], [3.3, 4.43, 35.21], [-8.31, 11.87, 35.21], [-1.2, 6.83, 34.34], [1.47, 4.15, 34.33], [1.73, 1.76, 33.39], [-0.38, 3.89, 33.46], [-1.46, 4.97, 33.46], [0.14, 5.5, 32.56], [2.25, 3.36, 32.45], [-9.37, 10.8, 32.45], [-4.38, 3.66, 31.72], [2.55, 5.2, 31.72], [0.69, 4.97, 30.78], [-0.4, 6.07, 30.78], [-3.03, 2.29, 29.93], [-4.62, 6.03, 46.8], [-4.11, 7.63, 46.04], [-3.02, 6.54, 46.03], [-8.56, 9.98, 45.07], [-5.97, 7.39, 45.07], [-5.68, 4.96, 44.25], [-7.78, 7.08, 44.33], [-8.86, 8.15, 44.33], [-7.26, 8.68, 43.41], [-5.16, 6.56, 43.34], [-4.08, 5.49, 43.35], [-9.64, 8.92, 42.47], [-7.01, 6.32, 42.47], [-4.62, 6.02, 41.58], [-6.71, 8.16, 41.59], [-7.82, 9.2, 41.59], [-6.21, 9.74, 40.67], [-4.12, 7.6, 40.65], [-3.01, 6.57, 40.65], [-8.59, 10.01, 39.76], [-5.94, 7.35, 39.77], [-5.68, 4.96, 38.86], [-7.77, 7.1, 38.88], [-8.88, 8.14, 38.88], [-7.26, 8.68, 37.95], [-5.18, 6.54, 37.94], [-4.07, 5.5, 37.94], [-9.64, 8.95, 37.05], [-7.0, 6.29, 37.05], [-4.62, 6.02, 36.15], [-6.71, 8.16, 36.16], [-7.82, 9.2, 36.16], [-6.21, 9.75, 35.24], [-4.1, 7.63, 35.21], [-3.03, 6.55, 35.21], [-8.6, 10.02, 34.33], [-5.93, 7.34, 34.34], [-5.68, 4.96, 33.4], [-7.78, 7.08, 33.46], [-8.86, 8.15, 33.46], [-7.26, 8.68, 32.54], [-5.15, 6.56, 32.46], [-4.09, 5.49, 32.47], [-7.56, 11.11, 31.71], [-4.86, 8.39, 31.72], [-6.69, 8.13, 30.75], [-7.8, 9.2, 30.76], [-6.25, 9.78, 29.92], [0.67, 0.71, 46.8], [1.18, 2.32, 46.04], [-10.42, 9.73, 46.03], [-3.27, 4.66, 45.07], [-0.68, 2.07, 45.07], [3.84, 3.9, 44.25], [-2.5, 1.76, 44.33], [-3.57, 2.84, 44.33], [-1.98, 3.36, 43.41], [0.13, 1.24, 43.34], [-11.48, 8.68, 43.35], [-4.35, 3.6, 42.47], [2.5, 5.25, 42.47], [0.66, 0.7, 41.58], [-1.42, 2.84, 41.59], [-2.53, 3.88, 41.59], [-0.92, 4.43, 40.67], [1.17, 2.29, 40.65], [-10.41, 9.76, 40.65], [-3.3, 4.69, 39.76], [-0.66, 2.03, 39.77], [3.84, 3.9, 38.86], [-2.48, 1.78, 38.88], [-3.59, 2.82, 38.88], [-1.98, 3.36, 37.95], [0.11, 1.22, 37.94], [-11.47, 8.7, 37.94], [-4.36, 3.63, 37.05], [2.51, 5.23, 37.05], [0.66, 0.7, 36.15], [-1.42, 2.84, 36.16], [-2.53, 3.88, 36.16], [-0.92, 4.42, 35.24], [1.18, 2.31, 35.21], [-10.42, 9.74, 35.21], [-3.31, 4.7, 34.33], [-0.64, 2.02, 34.33], [3.84, 3.89, 33.39], [-2.49, 1.76, 33.47], [-3.57, 2.84, 33.47], [-1.98, 3.36, 32.54], [0.13, 1.24, 32.46], [-11.49, 8.68, 32.45], [-2.29, 5.81, 31.72], [0.44, 3.05, 31.71], [-1.43, 2.82, 30.74], [-2.53, 3.91, 30.76], [-0.92, 4.47, 30.06]], "largest_force_eV_per_A": 0.024}, "run_times": ["structure search with the learned potential PET-MAD and D3 (272 atoms): 459 s on 16 vCPUs (Intel Xeon).", "r²SCAN+rVV10 potentials and edges of a bulk crystal in our DFT code, 2 runs (4 to 8 atoms): 4 to 6 s each on 16 vCPUs (AMD EPYC).", "HSE06 band edges of a bulk crystal in our DFT code, 2 runs (4 to 8 atoms): 3 to 9 s each on 16 vCPUs (AMD EPYC).", "r²SCAN+rVV10 relaxation of a slab in our DFT code, 3 runs (80 to 272 atoms): 159 to 1,501 s each on 16 vCPUs (Intel Xeon).", "r²SCAN+rVV10 single point of a slab in our DFT code, 3 runs (80 to 272 atoms): 72 to 593 s each on 16 vCPUs (Intel Xeon)."]}